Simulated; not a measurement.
{"property": "local vibrational modes of a defect", "host": "monoclinic HfO₂", "formula": "HfO2", "defect": "C on a site of O paired with Si on a site of Hf", "symbol": "C_O–Si_Hf", "charge": "+3", "space_group_of_the_host": "P2_1/c", "series": ["Local modes of C on a site of O paired with another defect, in monoclinic HfO₂", "Local modes of C_O–Si_Hf in monoclinic HfO₂, by charge", "Local modes of C_O–Si_Hf(+3) across hosts"], "method": "Every value is calculated by DFT, and not measured, in the plane-wave PAW program VASP 6.6.1, and is in the meta-GGA r²SCAN unless it's under another method's name. The cell has 96 sites, on the lattice of r²SCAN in our DFT code, with one mean-value k-point, a cutoff of 500 eV and the PAW files C_GW_new, Hf_sv_GW, O_GW_new and Si. Its charge has a uniform background, and its forces no correction for that. Each run began with a rough one in PBEsol, from neutral atoms, whose mismatch in charge can set off a BRMIX warning there. The form and spin that it starts from were the lowest at this charge in HSE06, in a search of many sites, shapes and spins in our DFT code, on an earlier build, in which this charge is stable for some Fermi levels. That leaves out states whose carrier spreads into the host's bands. Such a search misses a lower form in about 4% of cases. r²SCAN relaxed that start, and moved each light atom (C#2 and Si#1) by ±0.02 Å along three axes. The other force constants began as the perfect supercell's in r²SCAN, with guessed springs for new bonds. Those that a local mode needs were then calculated, by further moves along it, until at least 95% of it lay along calculated moves. That analysis is by our own code. To compare methods, the screened hybrid HSE06 and the GGAs PBEsol and RPBE were each set to relax the defect in that cell, and to move it there along the highest of those modes, up to three (only the highest of a degenerate set), allowing for a small change in their shape. All keep that one lattice. Each method's own would change its values. There is no dispersion term, spin–orbit coupling, temperature or zero-point expansion of the lattice.", "lab_check": "For modes of heavier atoms, r²SCAN passed a check against 45 measured lines in semiconductors, with none in an oxide. It found no mode for one. Its harmonic values of the rest were 2.0% off on average and 9% at worst, and its changes between defects in one host were 8% off, with the right sign in 269 of the 270 that were over 3%. HSE06 was about 2% off, and PBEsol and RPBE 3 to 4% too low. Over both H and heavier atoms, 45 isotope shifts were 4.6% off. Most of the measured lines were read in abstracts, reviews and tables, and no mode in a gap of the host's bands was among them.", "known_error": "In 95 defects in oxides, nitrides and other crystals with wide gaps, a cell of about twice this size changed local modes by 0.5% on average and 2.6% at most, but for one that relaxed otherwise. A 2×2×2 k-mesh changed those of about 120 defects by 0.2% on average and 3% at most. Harder PAW files at 950 eV changed 115 defects' modes by 0.5% on average and 7% at most. Moving every atom changed three defects' by at most 0.2%. A mode near a band's edge can count as local in one cell and not in another, and one can be missed if it's weakly localised, above all in a gap, or if it lies mostly on a displaced neighbour. Under 1,000 cm⁻¹ HSE06's values, which come from its forces, are now and then rough. ", "definitions": "A local mode here lies outside the perfect crystal's phonon bands (over 1% above their top, or in a gap and 2.5% clear of them), and has at least 30% of its kinetic energy on the light atoms and their neighbours. The defect's other atoms may have modes of their own, which are given apart, and only where they were calculated and lie over 2% above the bands. The point group is that of the atoms within about 3 Å of the defect, to 0.05 Å. Modes that it makes degenerate are given as one, at their mean, since the cell's shape and its k-points can split them, and can lower the point group too. Wavenumbers are harmonic unless they're called anharmonic, and are for each element's commonest isotope. Whether a mode shows in infrared absorption or Raman scattering isn't calculated. A light atom's force constants and own wavenumbers are with every other atom held, along its three principal axes, and aren't lines of a spectrum. Its quartiles are those of the wavenumbers among which its kinetic energy along that axis is shared once all atoms move. Inside the host's bands these are rough, since they rest mostly on the perfect crystal's force constants, and are no sharp lines. A small v is a vacancy.", "notes": ["In the search this charge was stable over less than 0.15 eV of Fermi levels in HSE06, so it may not occur in equilibrium."], "structure_in_r²SCAN": {"shape": "One Si lies 0.79 Å from a 7-fold site of Hf, with 4 O at 1.71 to 1.84 Å and 1 C at 1.84 Å. One C lies between the sites, with 2 O at 1.33 to 1.39 Å, 1 Si at 1.84 Å and 1 Hf at 2.71 Å. A 3-fold site of O is empty, 2.67 Å from the Si and 1.78 Å from the C. Those two atoms are 1.84 Å apart.", "point_group": "C1", "atoms_Å": {"Si#1": "0.000 0.000 0.000", "C#2": "-1.662 0.678 -0.402", "O#3": "-2.102 1.569 0.489", "O#4": "-1.729 1.076 -1.731", "O#5": "0.052 -1.215 1.204", "O#6": "0.842 1.157 -1.022", "O#7": "0.309 -1.255 -1.227", "O#8": "0.361 1.138 1.398", "Hf#9": "-3.298 -0.189 -2.377"}, "largest_force_left_eV/Å": 0.007}, "electrons_in_r²SCAN": {"net_spin_μB": 1, "moments_in_the_atoms'_spheres_μB": {"C#2": 0.33, "O#3": 0.1, "O#4": 0.06, "Hf#9": 0.06}, "least_gap_within_one_spin_at_the_k_point_eV": 3.14, "energies_of_other_net_spins_above_it_unrelaxed_eV": {"3 μB": 4.84}}, "top_of_the_host's_phonon_bands_in_r²SCAN": "820 cm⁻¹, from the force constants of a perfect cell of 144 sites. Those lack the long-range field of the longest longitudinal optical waves, which may lie higher, or in a gap. Without that field a gap among the optical bands can also close, and a mode in it then isn't listed.", "local_modes": [{"r²SCAN_wavenumber_cm⁻¹": 1256, "degeneracy": 1, "lies": "53% above the host's phonon bands", "motion": "It mainly stretches O#3–C#2.", "shares_of_its_kinetic_energy": {"C#2": 0.63, "O#3": 0.32, "Si#1": 0.02}, "moves_for_a_longest_of_1": {"Si#1": "-0.11 0.03 -0.04", "C#2": "0.58 -0.76 -0.28", "O#3": "-0.27 0.44 0.33", "O#4": "-0.03 0.10 -0.11"}, "changes_of_bonds_with_those_moves": {"C#2–O#3": 1.49, "C#2–O#4": 0.12, "Si#1–C#2": -0.87}, "isotopes_in_r²SCAN": [{"change": "¹³C in place of ¹²C at C#2", "wavenumber_cm⁻¹": 1225, "shift_cm⁻¹": -30.8}, {"change": "³⁰Si in place of ²⁸Si at Si#1", "wavenumber_cm⁻¹": 1255, "shift_cm⁻¹": -0.9}, {"change": "¹⁸O in place of ¹⁶O at O#3", "wavenumber_cm⁻¹": 1234, "shift_cm⁻¹": -21.7}], "by_method_cm⁻¹": {"r²SCAN": 1256, "HSE06": 1295, "PBEsol": 1249, "RPBE": 1244}, "methods'_range_as_%_of_their_mean": 4.0}, {"r²SCAN_wavenumber_cm⁻¹": 1065, "degeneracy": 1, "lies": "30% above the host's phonon bands", "motion": "It mainly stretches O#4–C#2.", "shares_of_its_kinetic_energy": {"C#2": 0.67, "O#4": 0.24, "O#3": 0.05, "Si#1": 0.03}, "moves_for_a_longest_of_1": {"Si#1": "-0.12 0.04 0.00", "C#2": "0.27 -0.19 0.94", "O#3": "0.03 -0.10 -0.22", "O#4": "-0.03 0.23 -0.46"}, "changes_of_bonds_with_those_moves": {"C#2–O#3": -0.64, "C#2–O#4": 1.48, "Si#1–C#2": -0.64, "C#2–Hf#9": 0.8}, "isotopes_in_r²SCAN": [{"change": "¹³C in place of ¹²C at C#2", "wavenumber_cm⁻¹": 1038, "shift_cm⁻¹": -27.6}, {"change": "³⁰Si in place of ²⁸Si at Si#1", "wavenumber_cm⁻¹": 1064, "shift_cm⁻¹": -0.9}, {"change": "¹⁸O in place of ¹⁶O at O#4", "wavenumber_cm⁻¹": 1052, "shift_cm⁻¹": -13.7}], "by_method_cm⁻¹": {"r²SCAN": 1065, "HSE06": 1120, "PBEsol": 1083, "RPBE": 1057}, "methods'_range_as_%_of_their_mean": 5.9}], "light_atoms_in_r²SCAN": [{"atom": "C#2", "neighbours_Å": {"O#3": 1.335, "O#4": 1.389, "Si#1": 1.839, "Hf#9": 2.707}, "principal_axes": [{"axis": "-0.65 0.74 0.18", "force_constant_eV/Å²": 49.2, "own_wavenumber_cm⁻¹": 1056, "quartiles_cm⁻¹": [690, 1260, 1260]}, {"axis": "-0.20 0.05 -0.98", "force_constant_eV/Å²": 35.7, "own_wavenumber_cm⁻¹": 899, "quartiles_cm⁻¹": [430, 1070, 1070]}, {"axis": "0.73 0.67 -0.12", "force_constant_eV/Å²": 15.1, "own_wavenumber_cm⁻¹": 585, "quartiles_cm⁻¹": [470, 580, 670]}]}, {"atom": "Si#1", "neighbours_Å": {"O#5": 1.711, "O#6": 1.758, "O#7": 1.782, "O#8": 1.838, "C#2": 1.839}, "principal_axes": [{"axis": "-0.55 0.69 -0.48", "force_constant_eV/Å²": 40.8, "own_wavenumber_cm⁻¹": 630, "quartiles_cm⁻¹": [440, 590, 830]}, {"axis": "0.78 0.21 -0.59", "force_constant_eV/Å²": 29.5, "own_wavenumber_cm⁻¹": 535, "quartiles_cm⁻¹": [310, 520, 670]}, {"axis": "0.30 0.69 0.65", "force_constant_eV/Å²": 20.8, "own_wavenumber_cm⁻¹": 450, "quartiles_cm⁻¹": [330, 420, 510]}]}], "bonds_by_method_Å": {"C#2–O#3": {"r²SCAN": 1.335, "HSE06": 1.328, "PBEsol": 1.331, "RPBE": 1.336}, "mean from Si#1 to O#5 and O#6": {"r²SCAN": 1.735, "HSE06": 1.726, "PBEsol": 1.747, "RPBE": 1.751}}, "host_crystal": {"primitive_cell_Å": ["5.1136 0.0000 -0.0068", "0.0000 5.1816 0.0000", "-0.8647 0.0000 5.2237"], "supercell_matrices": {"96 sites": [[0, 0, -2], [2, 0, 1], [-1, -2, 0]]}}, "run_times": ["r²SCAN relaxation, force constants and local modes, in VASP, in the small cell (96 atoms): 6,969 s on 32 vCPUs (Intel Xeon).", "HSE06 relaxation and displacements, in VASP, in the small cell (96 atoms): 10,074 s on 32 vCPUs (Intel Xeon).", "PBEsol relaxation and displacements, in VASP, in the small cell (96 atoms): 1,561 s on 32 vCPUs (AMD EPYC).", "RPBE relaxation and displacements, in VASP, in the small cell (96 atoms): 1,542 s on 32 vCPUs (AMD EPYC).", "r²SCAN single point at another spin, in VASP, in the small cell (96 atoms): 162 s on 32 vCPUs (AMD EPYC)."]}